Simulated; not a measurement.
{"series": "Adsorption of ZnEt2 on amorphous Al₂O₃", "what_changes": "how the surface is ended", "about": "These values are gathered from the members' own records, and the series may have further members that aren't given here. A pair of members is compared in the methods that have both. The methods disagree on it if two put it in opposite orders, each by more than any stated margin, and it's otherwise too close to tell if one is within that margin. Signs are counted likewise. A percentage is null where the mean size is within the margin. Agreement between methods doesn't show that they're right.", "quantities": [{"quantity": "adsorption energy, in eV", "methods_and_checks": ["Plane-wave PAW DFT, with one adsorbate in a periodic slab's cell. A learned potential proposed the poses, r²SCAN+rVV10 relaxed the best, and the other functionals took its lowest structure, which they relaxed again on metals and left as it was elsewhere, so another form may be lower in them. Each value is for the lowest structure found in which the adsorbate stays whole, counted from the clean slab and the free adsorbate, and is negative for binding. A member that reacted in every start, or in effect in its lowest structure, is missing. Reactions weren't searched for and no barrier was calculated, so a member with no remark on a lower product may be only metastable too. Members can also differ in their cell, as each one's coverage shows, and unlike surfaces in their slab's thickness and in how fully they're ended."], "members": [{"member": "bare amorphous Al₂O₃", "note": "0.9 per nm²; C bonded to the surface's Al at 2.09 Å, with 1 Al–O bond of the slab opened; the search also met a lower product of a reaction, at -1.95 eV in r²SCAN+rVV10; its class is unchecked against measurements. ", "r²SCAN+rVV10": -1.48, "rev-vdW-DF2": -1.16, "RPBE-D3": -1.2, "HSE06-D3": -1.52, "ωB97M-V": -1.48}, {"member": "amorphous Al₂O₃ with 7.2 F per nm²", "note": "0.5 per nm²; C bonded to the surface's Al at 2.11 Å, with 1 Al–O and 1 Al–F bonds of the slab opened; counted from a metastable form of the clean slab; the search also met a lower product of a reaction, at -1.70 eV in r²SCAN+rVV10; its class is unchecked against measurements", "r²SCAN+rVV10": -1.06, "rev-vdW-DF2": -0.83, "RPBE-D3": -0.93, "HSE06-D3": -1.06, "ωB97M-V": -1.06}, {"member": "amorphous Al₂O₃ with 7.2 OH per nm²", "note": "0.5 per nm²; Zn partly bonded to the surface's O at 2.32 Å; counted from a metastable form of the clean slab; the search also met a lower product of a reaction, at -1.45 eV in r²SCAN+rVV10; its class is unchecked against measurements", "r²SCAN+rVV10": -1.1, "rev-vdW-DF2": -0.81, "RPBE-D3": -0.97, "HSE06-D3": -1.13, "ωB97M-V": -1.12}], "agreement": {"margin": 0.05, "all methods": {"on_each_member's_sign": {"agree": 3, "disagree": 0}, "on_each_pair's_order": {"agree": 2, "disagree": 0, "too_close_to_tell": 1}}, "rev-vdW-DF2 against r²SCAN+rVV10": {"on_each_member's_sign": {"agree": 3, "disagree": 0}, "on_each_pair's_order": {"agree": 2, "disagree": 0, "too_close_to_tell": 1}, "mean_difference": 0.28, "mean_absolute_difference_as_percent_of_the_mean_size": 23.1, "mean_absolute_difference_in_changes_between_members_as_percent_of_their_mean_size": 21.4}, "RPBE-D3 against r²SCAN+rVV10": {"on_each_member's_sign": {"agree": 3, "disagree": 0}, "on_each_pair's_order": {"agree": 2, "disagree": 0, "too_close_to_tell": 1}, "mean_difference": 0.18, "mean_absolute_difference_as_percent_of_the_mean_size": 14.8, "mean_absolute_difference_in_changes_between_members_as_percent_of_their_mean_size": 35.7}, "HSE06-D3 against r²SCAN+rVV10": {"on_each_member's_sign": {"agree": 3, "disagree": 0}, "on_each_pair's_order": {"agree": 2, "disagree": 0, "too_close_to_tell": 1}, "mean_difference": -0.0233, "mean_absolute_difference_as_percent_of_the_mean_size": 1.9, "mean_absolute_difference_in_changes_between_members_as_percent_of_their_mean_size": 9.5}, "ωB97M-V against r²SCAN+rVV10": {"on_each_member's_sign": {"agree": 3, "disagree": 0}, "on_each_pair's_order": {"agree": 2, "disagree": 0, "too_close_to_tell": 1}, "mean_difference": -0.00667, "mean_absolute_difference_as_percent_of_the_mean_size": 0.5, "mean_absolute_difference_in_changes_between_members_as_percent_of_their_mean_size": 4.8}}}]}